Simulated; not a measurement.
{"formula": "GaAlP2", "space_group": "R3m", "property": "infrared spectrum", "method": {"name": "r²SCAN, from the harmonic vibrations at Γ and the Born charges", "program": "dft", "known_error": "In our tests of r²SCAN on 200 measured infrared and Raman lines of 41 crystals, half of the frequencies were within 1.6% and nine in ten within 7%, soft ones worst, but no intensity was compared with a measurement."}, "notes": ["By symmetry, the optical modes are 3A1 + 3E, seen in both Raman and infrared spectra.", "The lines are at their harmonic, transverse frequencies. Stability away from Γ wasn't calculated. Intensities are areas, averaged over directions and for a mole of the formula as it's written. A relative one has the largest as 100. Brackets give the direction of the field that is absorbed. Only the main shares of the kinetic energy are given. A line with no motion named may still stretch bonds.", "The remaining notes are on the crystal's structure and ground state.", "The gap in r²SCAN is typically 20 to 30% too narrow, by our tests."], "structure": {"cell": {"a": 3.866, "c": 18.937}, "sites": [["Ga", "3a", 0, 0, 0], ["Al", "3a", 0, 0, 0.4997], ["P", "3a", 0, 0, 0.125], ["P", "3a", 0, 0, 0.6249]], "relaxed_in": "r²SCAN", "starting_structure": "a guess, made by putting other elements into another crystal's structure, and relaxing or resizing it with learned potentials"}, "values": {"infrared_active_lines": 6, "strongest_line_cm-1": 442, "its_intensity_km_per_mol": 709, "total_intensity_km_per_mol": 1659, "highest_polar_longitudinal_frequency_cm-1": 475, "lines": [{"frequency_cm-1": 99, "symmetry": "E (⊥ c)", "relative_intensity": 0, "raman_active": true, "kinetic_energy": "P 42%, Al 30%, Ga 28%"}, {"frequency_cm-1": 283, "symmetry": "A1 (∥ c)", "relative_intensity": 7, "raman_active": true, "kinetic_energy": "Ga 53%, Al 24%, P 23%"}, {"frequency_cm-1": 351, "symmetry": "E (⊥ c)", "relative_intensity": 54, "raman_active": true, "kinetic_energy": "P 72%, Ga 28%", "motion": "stretches Ga–P"}, {"frequency_cm-1": 363, "symmetry": "A1 (∥ c)", "relative_intensity": 8, "raman_active": true, "kinetic_energy": "P 96%", "motion": "stretches Ga–P"}, {"frequency_cm-1": 432, "symmetry": "A1 (∥ c)", "relative_intensity": 66, "raman_active": true, "kinetic_energy": "Al 58%, P 41%", "motion": "stretches Al–P"}, {"frequency_cm-1": 442, "symmetry": "E (⊥ c)", "relative_intensity": 100, "raman_active": true, "kinetic_energy": "Al 53%, P 47%", "motion": "stretches Al–P"}]}, "ground_state": {"method": "r²SCAN", "program": "dft", "energy_above_hull_meV_per_atom": 3, "magnetic_order": "none"}, "notes_on_the_results": {"notes": ["The Born charges, as means over directions and each element's atoms, are 2.19 for Ga, 2.23 for Al and −2.21 for P."]}, "run_times": {"this_property": ["r²SCAN DFPT Γ-point phonons, permittivity and Born charges with their ground state (4 atoms, 196 k-points, 1,344-point k-mesh for the field's response in a reduced basis): 2.2 min on 4 vCPUs (AMD EPYC)."]}}